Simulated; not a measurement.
{"property": "segregation of a dopant, solute or vacancy to a planar fault", "host": "Pt", "host_structure": "fcc", "fault": "top of the slip by 1/6[1 1 -2] on (1 1 1)", "guest": "Al on a site of Pt", "series": ["Guests on sites of Pt at the top of the slip by 1/6[1 1 -2] on (1 1 1) in fcc Pt"], "definition": "A segregation energy is that of the cell with the guest at a site, less that with it at the reference, 10.3 Å from the fault's middle. A negative one means that the fault binds the guest. The crystal has slipped by 0.88 of the vector, where its energy is highest, so a negative one lowers the barrier to slip.", "method": "r²SCAN, with plane waves and PAW, in a fixed periodic cell of 120 sites, in which the faults lie 23 Å apart and the guest 9.7 Å from its images. The learned potential PET-MAD, which knows no charge, relaxed 15 starts, with the guest or its neighbours pushed off each site. r²SCAN relaxed every atom, from each ideal site, keeping each start's symmetry, with each atomic plane's centre held sideways. The plane waves faded out smoothly about a cutoff of 570 eV, with Gaussian smearing of 0.2 eV, and energies are taken to zero width. It was relaxed on 4×4×1 k-points, and its energy is on 7×7×2. The DFT code's search for lower electronic states ran on each final structure, on the coarser mesh, and included magnetic ones. PBEsol and RPBE repeated the main sites as single points on r²SCAN's structures, at 330 and 330 eV. The structures were scaled by 0.994 for PBEsol and 1.013 for RPBE, which brings the pure host to that functional's own volume. There is no spin–orbit coupling, and no vibration or temperature. Neighbours are listed out to 3.40 Å, or to 1.22 times the nearest one's distance if that is more.", "known_errors": "These segregation energies haven't been checked against measurements. Wider or longer cells, or denser k-meshes, moved the energies of ten substitutional solutes in nonmagnetic elemental metals by 0.005 eV (5%) on average, and at most by 0.02. Larger cells weren't tried in compounds. A search with three times the starts and no symmetry changed one of 13 cases drawn at random, none of them an interstitial, by over 0.01 eV. That was Ni in TiN, by 0.06, which can leave its site in several directions. A metal's expansion is an estimate, corrected by the finer mesh's stress and a guessed stiffness, and can differ by 0.05 Å from its relaxed structure's.", "segregation_energy_on_the_site_nearest_the_fault's_middle_eV": {"r2SCAN": 0.037, "PBEsol": 0.008, "RPBE": 0.018}, "agreement": "A method is within 0.01 of zero, so the sign is unsure. They span 0.029, or 138% of their mean size.", "lowest_site_near_the_fault": {"height_ang": -3.47, "segregation_energy_eV": {"r2SCAN": -0.035, "PBEsol": -0.044, "RPBE": -0.035}}, "sites": [{"height_ang": -1.17, "segregation_energy_eV": {"r2SCAN": 0.037, "PBEsol": 0.008, "RPBE": 0.018}, "r2SCAN": {"without_the_guest": {"neighbours_ang": "8 Pt at 2.787, 3 Pt at 2.806, 1 Pt at 2.950", "bader_charge_e": -0.01}, "neighbours_ang": "2 Pt at 2.707, 2 Pt at 2.727, 1 Pt at 2.744, 1 Pt at 2.750, 2 Pt at 2.756, 2 Pt at 2.763, 1 Pt at 2.769, 1 Pt at 2.888", "move_off_the_site_ang": 0.04, "bader_charge_e": 2.26, "segregation_on_the_coarser_mesh_eV": 0.049}}, {"height_ang": -3.47, "segregation_energy_eV": {"r2SCAN": -0.035, "PBEsol": -0.044, "RPBE": -0.035}, "r2SCAN": {"without_the_guest": {"neighbours_ang": "3 Pt at 2.782, 6 Pt at 2.787, 3 Pt at 2.806", "bader_charge_e": 0.01}, "neighbours_ang": "2 Pt at 2.722, 3 Pt at 2.736, 4 Pt at 2.750, 2 Pt at 2.756, 1 Pt at 2.763", "move_off_the_site_ang": 0.05, "bader_charge_e": 2.28, "segregation_on_the_coarser_mesh_eV": -0.032}}, {"height_ang": -5.74, "segregation_energy_eV": {"r2SCAN": -0.029}, "r2SCAN": {"without_the_guest": {"neighbours_ang": "6 Pt at 2.784, 6 Pt at 2.787", "bader_charge_e": 0.0}, "neighbours_ang": "3 Pt at 2.721, 3 Pt at 2.733, 6 Pt at 2.745", "move_off_the_site_ang": 0.0, "bader_charge_e": 2.29, "segregation_on_the_coarser_mesh_eV": -0.036}}, {"height_ang": -8.01, "segregation_energy_eV": {"r2SCAN": -0.01}, "r2SCAN": {"without_the_guest": {"neighbours_ang": "12 Pt at 2.786", "bader_charge_e": 0.0}, "neighbours_ang": "6 Pt at 2.730, 4 Pt at 2.744, 2 Pt at 2.748", "move_off_the_site_ang": 0.01, "bader_charge_e": 2.29, "segregation_on_the_coarser_mesh_eV": -0.017}}, {"height_ang": -10.29, "role": "the reference", "stands_at_eV": 0.0, "r2SCAN": {"without_the_guest": {"neighbours_ang": "12 Pt at 2.787", "bader_charge_e": 0.0}, "neighbours_ang": "5 Pt at 2.732, 1 Pt at 2.734, 6 Pt at 2.745", "move_off_the_site_ang": 0.0, "bader_charge_e": 2.29}}], "change_in_the_fault's_energy_for_each_percent_of_those_sites_mJ_per_m2": {"about": "It's an estimate for dilute guests spread at random, with no segregation. One part sums the energies on the 6 atomic planes of Pt nearest the fault, and is uncertain by about 1.4, from the reference alone. The other is from the fault's own stress, as each per cent changes the lattice by −0.043%, taken as alike along all axes.", "r2SCAN": -3.2, "its_parts": {"from_the_sites": -1.3, "from_the_lattice": -1.9}}, "relaxation_volume_at_the_reference_from_the_cell's_pressure_r2SCAN_ang3": -2.0, "clean_fault_r2SCAN": {"energy_mJ_per_m2": 338, "expansion_along_the_normal_ang": 0.09, "volume_for_each_site_ang3": 15.37}, "perfect_crystal_r2SCAN": {"space_group": "Fm-3m (225)", "unstrained_cell_to_which_the_indices_refer": {"a_ang": 3.942, "b_ang": 3.942, "c_ang": 3.942, "alpha": 90.0, "beta": 90.0, "gamma": 90.0}, "bulk_modulus_at_fixed_shape_and_sites_GPa": 271}, "structures_r2SCAN": {"about": "The atoms are those nearest the guest, in Å from it, with z along the fault's normal.", "cell_ang": [[8.361, -4.827, 0.0], [0.0, 9.655, 0.0], [-0.167, 1.513, 22.847]], "at_a_height_of_-1.17_ang": ["Al 0.000 0.000 0.000", "Pt 1.245 -0.880 2.235", "Pt -0.136 1.514 2.240", "Pt -2.726 0.022 -0.034", "Pt -1.338 -2.376 -0.036", "Pt -1.369 2.378 -0.034", "Pt 1.379 -2.379 -0.039", "Pt 1.398 2.373 -0.019", "Pt -1.353 -0.785 -2.271", "Pt 2.762 0.019 -0.023", "Pt 0.019 1.587 -2.262", "Pt 1.387 -0.783 -2.264", "Pt -1.542 -0.895 2.271", "Pt 2.661 1.533 2.310", "Pt -2.798 1.631 -2.331", "Pt 0.016 -3.245 -2.332", "Pt 2.831 1.632 -2.323", "Pt -2.955 1.517 2.300", "Pt -0.159 -3.323 2.298", "Pt -0.144 -0.088 4.567", "Pt 1.243 3.931 2.301", "Pt 4.028 -0.894 2.299", "Pt -4.145 -2.397 -0.039", "Pt -1.552 3.911 2.295", "Pt 2.615 -3.304 2.292", "Pt -4.145 -0.782 -2.332", "Pt -2.748 -3.204 -2.332", "Pt -1.376 0.812 -4.560", "Pt -4.177 2.428 -0.040", "Pt 1.410 0.810 -4.555"], "at_the_reference": ["Al 0.000 0.000 0.000", "Pt -0.001 1.579 -2.226", "Pt 1.368 0.787 2.229", "Pt 1.369 -0.793 -2.227", "Pt -1.370 -0.793 -2.227", "Pt -1.370 0.787 2.230", "Pt -0.001 -1.584 2.229", "Pt 1.372 2.376 0.003", "Pt 2.744 -0.003 0.001", "Pt -1.373 2.376 0.004", "Pt -2.745 -0.003 0.002", "Pt 1.372 -2.380 0.001", "Pt -1.373 -2.381 0.001", "Pt 2.810 1.622 -2.273", "Pt -2.811 1.622 -2.272", "Pt 0.000 3.245 2.277", "Pt -0.001 -3.249 -2.273", "Pt 2.811 -1.625 2.276", "Pt -2.813 -1.626 2.276", "Pt 1.393 0.803 -4.518", "Pt 1.392 -0.807 4.518", "Pt -1.394 0.803 -4.518", "Pt -0.001 1.607 4.519", "Pt -1.394 -0.807 4.519", "Pt -0.001 -1.611 -4.518", "Pt -1.399 3.996 -2.265", "Pt 4.160 0.786 2.268", "Pt 2.762 3.209 2.269", "Pt 4.161 -0.790 -2.266", "Pt -2.763 3.208 2.269"]}, "run_times": ["r²SCAN relaxation of the perfect crystal, in the DFT code (1 atoms): 16 s on 8 vCPUs (AMD EPYC).", "r²SCAN single points of the perfect crystal, in the DFT code (10 atoms): 279 s on 8 vCPUs (AMD EPYC).", "r²SCAN relaxations and single points along a slip, in the DFT code, 2 runs (10 atoms): 552 to 7,448 s each on 16 vCPUs (Intel Xeon, Intel Xeon 6975P-C).", "a search of a guest's sites and forms on the learned potential PET-MAD (120 atoms): 64 s on 16 vCPUs (AMD EPYC).", "r²SCAN runs of the wide cell without a guest, in the DFT code, 2 runs (120 atoms): 274 to 2,115 s each on 16 vCPUs (Intel Xeon, Intel Xeon 6975P-C).", "r²SCAN relaxation and single point of a guest at one site, in the DFT code, 3 runs (120 atoms): 88 to 94 s each on one H100.", "r²SCAN relaxation and single point of a guest at one site, in the DFT code, 2 runs (120 atoms): 2,243 to 2,449 s each on 32 vCPUs (AMD EPYC 9755).", "PBEsol search for the perfect crystal's volume, in the DFT code (1 atoms): 5 s on 8 vCPUs (AMD EPYC).", "PBEsol single points on r²SCAN's structures, in the DFT code, 3 runs (120 atoms): 657 to 1,825 s each on 16 vCPUs (AMD EPYC, Intel Xeon).", "RPBE search for the perfect crystal's volume, in the DFT code (1 atoms): 5 s on 8 vCPUs (AMD EPYC).", "RPBE single points on r²SCAN's structures, in the DFT code, 3 runs (120 atoms): 866 to 1,151 s each on 16 vCPUs (AMD EPYC 9755, Intel Xeon, Intel Xeon 6975P-C)."]}